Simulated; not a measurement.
{"reaction": "Al(CH3)3 + SiH(OSiH3)3 → AlH(CH3)2 + Si(CH3)(OSiH3)3", "site": "SiH(OSiH3)3 stands for a hydride. The surface is silica.", "what": "Exchange. It breaks Al–C and Si–H, and makes Al–H and Si–C.", "about": "In area-selective deposition, unwanted growth often starts at a few sites or flaws of the surface that should stay bare. This is one first reaction at such a site, of a precursor, a fragment of one, an inhibitor, a co-reactant or a by-product. The second reactant is a small molecule that stands for one site of a surface, and its other groups only cap the bonds that would go on into the solid. It's free in the gas, so it lacks the solid's stiffness, crowding and neighbouring sites, and a cap that bends round and binds can set a value or a trend. Each molecule is taken as a monomer, though some dimerise, as many of Al's do. The entropies and rates are those of two free molecules, so they don't give a chance of sticking to a surface. The reaction was listed by rule, so the same pair may react faster in another way, and its molecules may never have been made. A complex may be held by a cap, and needn't be the lowest. Formulas show which atoms were joined at the start, and no multiple bonds.", "method": {"program": "PySCF 2.15.1, in Gaussian basis sets with density fitting. Elements beyond Kr have scalar-relativistic core potentials, and lighter ones no relativity.", "search": "The learned potential OrbMol-v2 searched each molecule's shapes, conformers and spins. It sought the path from random guesses with the bonds half made, and by drawing the free molecules together, and followed each saddle down on both sides. Isomers of one complex are taken to interconvert freely.", "structures": "The lowest few forms of each molecule and the lowest path's saddles were relaxed in ωB97X-D3(BJ), in def2-TZVP with def2-SVP on C and H. So were that path's intermediates, and the reactants' complex and the deepest one where the potential binds them by over 34 kJ/mol, in one whole spin. That functional also gave the harmonic vibrations (by finite differences), the dipoles, the Mayer bond orders and the Hirshfeld charges, whose free atoms are spherical, spin-restricted Hartree–Fock ones.", "energies": "Single points on those structures in def2-TZVPD, with no counterpoise correction. ωB97M-V is the main method, and each molecule has the spin that is lowest in it. Open shells are unrestricted, and so is a singlet saddle, pair's complex or molecule with a partly filled d shell, where ωB97X-D3(BJ) finds that lower. Those states were tested for stability only in that functional, from which the others start. The d⁰ molecules of Cr, Ru and Os were tested too, unless a doubt says otherwise, but are taken as open shells only where all four functionals prefer that by 8 kJ/mol or more, since exact exchange favours it. Other singlet molecules are restricted and untested. r²SCAN has no exact exchange, and usually puts barriers too low. Spin–orbit coupling is left out, but for the levels of free O, OH and halogen atoms, which are from separate first-order PBE0 runs in our DFT code.", "CCSD(T)": "On restricted Hartree–Fock orbitals with a frozen core, in def2-TZVPP, plus MP2's change on going to def2-QZVPP. It isn't extrapolated to a complete basis. Transition metals' outer s and p shells, and the d shells of Ga to Br and In to I, are correlated in these valence bases with no counterpoise correction, which overbinds their saddles and complexes (by up to 26 kJ/mol, or 39%, in a few tests in MP2).", "thermal_terms": "Ideal gases at 1 bar, of rigid rotors with unscaled harmonic vibrations, each in one conformer. The entropy of modes under about 100 cm⁻¹ is damped by Grimme's formula. All the methods share these terms.", "rates": "Transition-state theory from the free reactants over each saddle, with Eckart's tunnelling. That is in series with their meeting, as hard spheres 5 Å across, and with the products' parting, by detailed balance with such a meeting (or for a single product, with its falling apart at kT/h). They're forward rates, in the limit of high pressure, with any complex in a steady state. An error of 10 kJ/mol changes one eightfold at 300 °C. The shared entropies' error can be tenfold too, and isn't in the spread."}, "known_errors": ["Against measurements on small molecules, ωB97M-V missed three of our five marks. Its reaction enthalpies are off by 7 kJ/mol on average (8%) in 27 cases with no transition metal, which passed, and by 20 (24%) in 14 with one, which missed. Its 16 rates of abstraction are off threefold on average, which passed. Its 12 other rates are off twentyfold, and their changes between like cases by 106%, which missed. The worst are its only two of transition metals: Ti(NMe2)4 with NH3 is ten million times too slow, for no known reason, and Fe(CO)4 with H2, which changes spin, 20,000 times too fast. Its 20 activation energies are off by 7 kJ/mol (42%), which missed. In that order CCSD(T), which lacks that Ti case, is off by 6%, 16%, elevenfold, eightfold and 21%. Four more cases have no calculated rate. Nearly all the rates are of silanes and germanes, and none is of Mo, W, Ru, Rh or Ir, nor of an exchange between centres, a silylation, an addition to an oxo or a transfer of O.", "In 47 random cases with a rate, most of them small, a separate search from other random starts gave one over ten times higher in 1 (2%), by 300,000 times, and over ten times lower in 2.", "DFT refines only the potential's lowest saddle for a stage, unless that fails. ", "No site's model was checked against a measurement on a surface. So a small difference between two sites may be chance."], "molecules": {"Al(CH3)3": {"spin": "singlet", "reacting_bonds": ["Al–C 1.96 Å, order 1.05"], "dipole_D": 0.01, "symmetry_number": 6}, "SiH(OSiH3)3": {"spin": "singlet", "reacting_bonds": ["Si–H 1.47 Å, order 0.97"], "charges_e": ["Si +0.56"], "dipole_D": 0.9, "symmetry_number": 3}, "AlH(CH3)2": {"spin": "singlet", "reacting_bonds": ["Al–H 1.59 Å, order 0.94"], "charges_e": ["Al +0.55"], "dipole_D": 0.75, "symmetry_number": 2}, "Si(CH3)(OSiH3)3": {"spin": "singlet", "reacting_bonds": ["Si–C 1.84 Å, order 1.22"], "charges_e": ["Si +0.57"], "dipole_D": 0.15, "symmetry_number": 3}}, "reaction_enthalpy_at_298_K_kJ_mol": {"ωB97M-V": -15.5, "PW6B95-D3(BJ)": -14.1, "PBE0-D3(BJ)": -15.3, "r²SCAN-D4": -14.7, "CCSD(T)": -12.8, "range": "2.7 kJ/mol, 19% of their mean size", "signs": "agree"}, "of_which_zero_point_kJ_mol": -1.3, "reaction_entropy_at_298_K_J_mol_K": -3.5, "ωB97M-V_reaction_free_energy_at_1_bar_kJ_mol": {"100 °C": -14.6, "200 °C": -14.8, "300 °C": -15.2, "400 °C": -15.7}, "paths": [{"whole_spin": "singlet", "tries": 224, "path": "The lowest found. A lower one may exist.", "stages": [{"saddle_between": "the reactants' complex and the products' complex, by descents on the potential, whose saddle is like this one", "imaginary_mode_cm-1": "116i", "enthalpy_over_the_free_reactants_at_298_K_kJ_mol": {"ωB97M-V": 73.9, "PW6B95-D3(BJ)": 63.9, "PBE0-D3(BJ)": 59.4, "r²SCAN-D4": 59.9, "range": "14.5 kJ/mol, 23% of their mean size", "signs": "agree"}, "of_which_zero_point_kJ_mol": 11.5, "entropy_at_298_K_J_mol_K": -212.3, "parting": ["Al–C 2.14 Å, order 0.52", "Si–H 1.68 Å, order 0.42"], "forming": ["Al–H 1.65 Å, order 0.47", "Si–C 2.08 Å, order 0.67"], "other_bonds_between_the_two": ["Al–Si 2.61 Å, order 0.29"], "charge_on_the_first_reactants_atoms_e": 0.13, "structure_Å": "Al 0.00 0.00 0.00; C 0.82 1.87 0.62; H 1.13 2.84 0.21; H -0.29 1.95 0.51; H 1.03 1.87 1.70; C -1.15 0.22 -1.55; H -2.15 0.60 -1.27; H -1.30 -0.73 -2.08; H -0.72 0.94 -2.27; C -0.38 -0.93 1.67; H 0.49 -0.95 2.34; H -1.21 -0.44 2.22; H -0.68 -1.97 1.49; Si 2.45 0.98 -3.33; H 2.09 -0.46 -3.36; H 1.62 1.71 -4.32; H 3.88 1.13 -3.66; O 2.12 1.61 -1.85; Si 2.40 0.95 -0.37; H 1.50 -0.45 -0.52; O 3.61 -0.18 -0.62; Si 3.91 -1.74 -1.00; H 2.64 -2.53 -1.01; H 4.84 -2.32 0.00; H 4.53 -1.82 -2.35; O 3.34 1.91 0.60; Si 4.96 1.81 0.86; H 5.73 1.86 -0.41; H 5.32 0.58 1.61; H 5.32 2.99 1.69"}], "lowest_complexes_found": [{"what": "the products' complex", "enthalpy_over_the_free_reactants_at_298_K_kJ_mol": {"ωB97M-V": -92.0, "PW6B95-D3(BJ)": -90.9, "PBE0-D3(BJ)": -91.7, "r²SCAN-D4": -89.8, "range": "2.2 kJ/mol, 2% of their mean size", "signs": "agree"}, "entropy_at_298_K_J_mol_K": -187.0, "parting": ["Al–C 3.75 Å, order 0.00", "Si–H 2.83 Å, order 0.07"], "forming": ["Al–H 1.61 Å, order 0.82", "Si–C 1.84 Å, order 1.25"], "other_bonds_between_the_two": ["Al–O 1.99 Å, order 0.42"], "charge_on_the_first_reactants_atoms_e": -0.05}, {"what": "the reactants' complex", "enthalpy_over_the_free_reactants_at_298_K_kJ_mol": {"ωB97M-V": -60.1, "PW6B95-D3(BJ)": -60.8, "PBE0-D3(BJ)": -58.4, "r²SCAN-D4": -57.2, "range": "3.6 kJ/mol, 6% of their mean size", "signs": "agree"}, "entropy_at_298_K_J_mol_K": -187.9, "parting": ["Al–C 1.97 Å, order 1.01", "Si–H 1.46 Å, order 1.00"], "forming": ["Al–H 3.51 Å, order 0.00", "Si–C 3.27 Å, order 0.07"], "other_bonds_between_the_two": ["Al–O 2.03 Å, order 0.36"], "charge_on_the_first_reactants_atoms_e": -0.22}]}], "rates": {"°C": [100, 200, 300, 400], "log10_rate_constant_cm3_per_molecule_and_s": {"ωB97M-V": [-27.8, -25.3, -23.6, -22.4], "PW6B95-D3(BJ)": [-26.3, -24.2, -22.7, -21.6], "PBE0-D3(BJ)": [-25.7, -23.7, -22.3, -21.3], "r²SCAN-D4": [-25.8, -23.7, -22.3, -21.3], "range": [2.1, 1.6, 1.3, 1.1]}, "ωB97M-V_log10_chance_per_collision": [-18.3, -15.8, -14.2, -13.0], "ωB97M-V_limited_at_300_°C_by": "a saddle", "ωB97M-V_tunnelling_factor_at_the_highest_saddle": [1.0, 1.0, 1.0, 1.0]}, "run_times": ["search over shapes, conformers and spins, with the learned potential OrbMol-v2, 4 runs (10 to 20 atoms): 15 to 109 s each on 4 vCPUs (AMD EPYC).", "ωB97X-D3(BJ) relaxations and vibrations, and single points in four functionals, in PySCF, 2 runs (10 to 13 atoms): 106 to 320 s each on 4 vCPUs (AMD EPYC).", "ωB97X-D3(BJ) relaxations and vibrations, and single points in four functionals, in PySCF (17 atoms): 1,118 s on 8 vCPUs (AMD EPYC).", "ωB97X-D3(BJ) relaxations and vibrations, and single points in four functionals, in PySCF (20 atoms): 697 s on 16 vCPUs (AMD EPYC).", "search for a reaction's path, with the learned potential OrbMol-v2, 2 runs (30 atoms): 1,981 to 2,121 s each on 16 vCPUs (AMD EPYC).", "ωB97X-D3(BJ) saddle search and vibrations, and single points in four functionals, in PySCF (30 atoms): 5,077 s on 16 vCPUs (AMD EPYC).", "ωB97X-D3(BJ) relaxation of a complex, its vibrations, and single points in four functionals, in PySCF, 2 runs (30 atoms): 4,361 to 4,507 s each on 16 vCPUs (AMD EPYC).", "CCSD(T) in a triple-zeta basis, and MP2 in that and a quadruple-zeta one, in PySCF (13 atoms): 398 s on 8 vCPUs (AMD EPYC).", "CCSD(T) in a triple-zeta basis, and MP2 in that and a quadruple-zeta one, in PySCF (17 atoms): 1,438 s on 16 vCPUs (AMD EPYC).", "CCSD(T) in a triple-zeta basis, and MP2 in that and a quadruple-zeta one, in PySCF (10 atoms): 158 s on 4 vCPUs (AMD EPYC).", "CCSD(T) in a triple-zeta basis, and MP2 in that and a quadruple-zeta one, in PySCF (20 atoms): 6,911 s on 32 vCPUs (AMD EPYC)."]}